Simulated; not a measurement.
{"property": "local vibrational modes of a defect", "host": "zinc-blende GaP", "formula": "GaP", "defect": "Cd on a site of Ga paired with N on a site of P", "symbol": "Cd_Ga–N_P", "charge": "-1", "space_group_of_the_host": "F-43m", "series": ["Local modes of N on a site of P paired with another defect, in zinc-blende GaP", "Local modes of Cd_Ga–N_P in zinc-blende GaP, by charge", "Local modes of Cd_Ga–N_P(-1) across hosts"], "method": "Every value is calculated by DFT, and not measured, in the plane-wave PAW program VASP 6.6.1, and is in the meta-GGA r²SCAN unless it's under another method's name. The cell has 64 sites, on the lattice of r²SCAN in our DFT code, with a shifted 2×2×2 k-mesh, a cutoff of 500 eV and the PAW files Cd_GW, Ga_d_GW, N_GW_new and P_GW. Its charge has a uniform background, and its forces no correction for that. Each run began with a rough one in PBEsol, from neutral atoms, whose mismatch in charge can set off a BRMIX warning there. The form and spin that it starts from were the lowest at this charge in HSE06, in a search of many sites, shapes and spins in our DFT code, on an earlier build, in which this charge is stable for some Fermi levels. That leaves out states whose carrier spreads into the host's bands. Such a search misses a lower form in about 4% of cases. r²SCAN relaxed that start, and moved the light atom (N#1) by ±0.02 Å along three axes. The other force constants began as the perfect supercell's in r²SCAN, with guessed springs for new bonds. Those that a local mode needs were then calculated, by further moves along it, until at least 95% of it lay along calculated moves. That analysis is by our own code. To compare methods, r²SCAN, the screened hybrid HSE06 and the GGAs PBEsol and RPBE were each set to relax the defect in a cell of 64 sites with one k-point, and to move it there along the highest of those modes, up to three (only the highest of a degenerate set), allowing for a small change in their shape. All keep that one lattice. Each method's own would change its values. There is no dispersion term, spin–orbit coupling, temperature or zero-point expansion of the lattice.", "lab_check": "For modes of heavier atoms, r²SCAN passed a check against 45 measured lines in semiconductors, with none in an oxide. It found no mode for one. Its harmonic values of the rest were 2.0% off on average and 9% at worst, and its changes between defects in one host were 8% off, with the right sign in 269 of the 270 that were over 3%. HSE06 was about 2% off, and PBEsol and RPBE 3 to 4% too low. Over both H and heavier atoms, 45 isotope shifts were 4.6% off. Most of the measured lines were read in abstracts, reviews and tables, and no mode in a gap of the host's bands was among them.", "known_error": "No larger cell was tried in this host. In silicon, a cell of this size with this k-mesh mostly gave wavenumbers up to 3% lower than one of 216 sites, and another structure for H beside Pt or Ag. Harder PAW files at 950 eV changed 115 defects' modes by 0.5% on average and 7% at most. Moving every atom changed three defects' by at most 0.2%. A mode near a band's edge can count as local in one cell and not in another, and one can be missed if it's weakly localised, above all in a gap, or if it lies mostly on a displaced neighbour. Under 1,000 cm⁻¹ HSE06's values, which come from its forces, are now and then rough. ", "definitions": "A local mode here lies outside the perfect crystal's phonon bands (over 1% above their top, or in a gap and 2.5% clear of them), and has at least 30% of its kinetic energy on the light atoms and their neighbours. The defect's other atoms may have modes of their own, which are given apart, and only where they were calculated and lie over 2% above the bands. The point group is that of the atoms within about 3 Å of the defect, to 0.05 Å. Modes that it makes degenerate are given as one, at their mean, since the cell's shape and its k-points can split them, and can lower the point group too. Wavenumbers are harmonic unless they're called anharmonic, and are for each element's commonest isotope. Whether a mode shows in infrared absorption or Raman scattering isn't calculated. A light atom's force constants and own wavenumbers are with every other atom held, along its three principal axes, and aren't lines of a spectrum. Its quartiles are those of the wavenumbers among which its kinetic energy along that axis is shared once all atoms move. Inside the host's bands these are rough, since they rest mostly on the perfect crystal's force constants, and are no sharp lines. A small v is a vacancy.", "structure_in_r²SCAN": {"shape": "One Cd lies 0.31 Å from a 4-fold site of Ga, with 1 N at 2.31 Å and 3 P at 2.54 Å. One N lies on a 4-fold site of P, with 3 Ga at 1.99 Å and 1 Cd at 2.31 Å. Those two atoms are 2.31 Å apart.", "point_group": "C3v", "atoms_Å": {"N#1": "0.000 0.000 0.000", "Ga#2": "1.289 -1.076 1.076", "Ga#3": "-1.076 -1.076 -1.289", "Ga#4": "-1.076 1.289 1.076", "Cd#5": "1.334 1.333 -1.334"}, "largest_force_left_eV/Å": 0.009}, "electrons_in_r²SCAN": {"net_spin_μB": 0, "least_gap_within_one_spin_at_the_k_point_eV": 1.94, "energies_of_other_net_spins_above_it_unrelaxed_with_64_sites_and_one_k_point_eV": {"2 μB": 2.08}}, "top_of_the_host's_phonon_bands_in_r²SCAN": "398 cm⁻¹, from the force constants of a perfect cell of 216 sites. Those lack the long-range field of the longest longitudinal optical waves, which may lie higher, or in a gap. Without that field a gap among the optical bands can also close, and a mode in it then isn't listed.", "local_modes": [{"r²SCAN_wavenumber_cm⁻¹": 545, "degeneracy": 2, "split_in_this_cell_into_cm⁻¹": [545, 545], "lies": "37% above the host's phonon bands", "shares_of_its_kinetic_energy": {"N#1": 0.92, "Ga#2": 0.02, "Ga#3": 0.02, "Ga#4": 0.02}, "isotopes_in_r²SCAN": [{"change": "¹⁵N in place of ¹⁴N at N#1", "wavenumber_cm⁻¹": 528, "shift_cm⁻¹": -16.9}], "by_method_with_64_sites_and_one_k_point_cm⁻¹": {"r²SCAN": 549, "HSE06": 554, "PBEsol": 530, "RPBE": 532}, "methods'_range_as_%_of_their_mean": 4.5}, {"r²SCAN_wavenumber_cm⁻¹": 441, "degeneracy": 1, "lies": "11% above the host's phonon bands", "shares_of_its_kinetic_energy": {"N#1": 0.83}, "moves_for_a_longest_of_1": {"N#1": "-0.58 -0.58 0.58"}, "changes_of_bonds_with_those_moves": {"N#1–Ga#2": -0.29, "N#1–Ga#3": -0.29, "N#1–Ga#4": -0.29, "N#1–Cd#5": 1.04}, "direction_of_N#1's_move": "0° from a ⟨111⟩ direction", "isotopes_in_r²SCAN": [{"change": "¹⁵N in place of ¹⁴N at N#1", "wavenumber_cm⁻¹": 429, "shift_cm⁻¹": -12.0}], "by_method_with_64_sites_and_one_k_point_cm⁻¹": {"r²SCAN": 450, "HSE06": 452, "PBEsol": 436, "RPBE": 443}, "methods'_range_as_%_of_their_mean": 3.6}], "light_atoms_in_r²SCAN": [{"atom": "N#1", "neighbours_Å": {"Ga#2": 1.994, "Ga#3": 1.994, "Ga#4": 1.994, "Cd#5": 2.31}, "principal_axes": [{"axis": "0.33 0.48 0.81", "force_constant_eV/Å²": 14.2, "own_wavenumber_cm⁻¹": 526, "quartiles_cm⁻¹": [540, 540, 540]}, {"axis": "0.75 -0.66 0.09", "force_constant_eV/Å²": 14.2, "own_wavenumber_cm⁻¹": 526, "quartiles_cm⁻¹": [540, 540, 540]}, {"axis": "0.58 0.58 -0.58", "force_constant_eV/Å²": 9.23, "own_wavenumber_cm⁻¹": 423, "quartiles_cm⁻¹": [440, 440, 440]}]}], "bonds_by_method_with_64_sites_and_one_k_point_Å": {"mean from N#1 to Ga#2, Ga#3 and Ga#4": {"r²SCAN": 1.994, "HSE06": 1.987, "PBEsol": 1.991, "RPBE": 2.001}}, "host_crystal": {"primitive_cell_Å": ["2.7260 -2.7260 0.0000", "-2.7260 0.0000 -2.7260", "2.7260 2.7260 0.0000"], "supercell_matrices": {"64 sites": [[-2, -4, -2], [-2, 0, 2], [-2, 0, -2]]}}, "run_times": ["r²SCAN relaxation, force constants and local modes, in VASP, in the small cell, on a 2×2×2 k-mesh (64 atoms): 3,195 s on 32 vCPUs (Intel Xeon).", "r²SCAN relaxation and displacements, in VASP, in the small cell (64 atoms): 1,233 s on 16 vCPUs (AMD EPYC).", "HSE06 relaxation and displacements, in VASP, in the small cell (64 atoms): 1,540 s on 32 vCPUs (AMD EPYC).", "PBEsol relaxation and displacements, in VASP, in the small cell (64 atoms): 487 s on 16 vCPUs (Intel Xeon).", "RPBE relaxation and displacements, in VASP, in the small cell (64 atoms): 523 s on 16 vCPUs (AMD EPYC).", "r²SCAN single point at another spin, in VASP, in the small cell (64 atoms): 241 s on 16 vCPUs (AMD EPYC)."]}